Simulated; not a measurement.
{"series": "Paramagnetic Au on a cation's site, where that cation's formal charge and the defect's charge add to +3, with S = 1", "what_changes": "the host or the site, and with them perhaps the atom that holds the spin", "about": "These values are gathered from the members' own records, and the series may have further members that aren't given here. A pair of members is compared in the methods that have both. The methods disagree on it if two put it in opposite orders, each by more than any stated margin, and it's otherwise too close to tell if one is within that margin. Signs are counted likewise. A percentage is null where the mean size is within the margin. Agreement between methods doesn't show that they're right.", "quantities": [{"quantity": "the isotropic hyperfine coupling of ¹⁹⁷Au, in MHz", "methods_and_checks": ["These are calculated by DFT in VASP, in HSE06, a dielectric-dependent PBE0, r²SCAN and PBEsol, all at HSE06's static structure, with no spin–orbit coupling. Even in the hybrids, a small isotropic part can be off by tens of per cent or more for that reason, as each record's tests on radicals show. Each cell has one k-point. For the same spin density a coupling goes as 1/S. Against measured couplings, HSE06's median error in size was 7% for nuclei other than transition-metal guests' own, which passed our check, and 39% for those, which missed it: d³ and d⁵ ions were too small, and the d⁷ and d⁸ ions of Co, Ni and Cu too large."], "members": [{"member": "Au_Al(0) in wurtzite AlN", "HSE06": -102.0, "DD-PBE0": -101.0, "r²SCAN": -74.4}, {"member": "Au_Al(0) in α-Al₂O₃", "HSE06": -149.0, "DD-PBE0": -162.0, "r²SCAN": -128.0}, {"member": "Au_Ga(0) in wurtzite GaN", "note": "another state is close", "HSE06": -107.0, "DD-PBE0": -92.2, "r²SCAN": -74.6}, {"member": "Au_Ga(0) in zinc-blende GaAs", "note": "another state is close; its one k-point may be rough"}, {"member": "Au_Ga(0) in zinc-blende GaP", "note": "another state is close"}, {"member": "Au_Ge(-1) in rutile GeO₂", "HSE06": -142.0, "DD-PBE0": -142.0, "r²SCAN": -122.0}, {"member": "Au_In(0) in zinc-blende InP", "note": "another state is close"}, {"member": "Au_Mg(+1) in rock-salt MgO", "HSE06": -157.0, "DD-PBE0": -173.0, "r²SCAN": -132.0}, {"member": "Au_Sn(-1) in rutile SnO₂", "note": "another state is close", "HSE06": -143.0, "DD-PBE0": -142.0, "r²SCAN": -123.0}]}, {"quantity": "the net spin in the space that is nearer to the guest than to any other atom, in electrons", "methods_and_checks": ["These are calculated by DFT in VASP, in HSE06, a dielectric-dependent PBE0, r²SCAN and PBEsol, all at HSE06's static structure, with no spin–orbit coupling. Even in the hybrids, a small isotropic part can be off by tens of per cent or more for that reason, as each record's tests on radicals show. Each cell has one k-point. For the same spin density a coupling goes as 1/S. Against measured couplings, HSE06's median error in size was 7% for nuclei other than transition-metal guests' own, which passed our check, and 39% for those, which missed it: d³ and d⁵ ions were too small, and the d⁷ and d⁸ ions of Co, Ni and Cu too large."], "members": [{"member": "Au_Al(0) in wurtzite AlN", "HSE06": 0.62, "DD-PBE0": 0.622, "r²SCAN": 0.613, "PBEsol": 0.594}, {"member": "Au_Al(0) in α-Al₂O₃", "HSE06": 0.967, "DD-PBE0": 0.993, "r²SCAN": 0.933, "PBEsol": 0.889}, {"member": "Au_Ga(0) in wurtzite GaN", "note": "another state is close", "HSE06": 0.627, "DD-PBE0": 0.625, "r²SCAN": 0.614, "PBEsol": 0.592}, {"member": "Au_Ga(0) in zinc-blende GaAs", "note": "another state is close; its one k-point may be rough", "HSE06": 0.331, "DD-PBE0": 0.3, "r²SCAN": 0.316, "PBEsol": 0.266}, {"member": "Au_Ga(0) in zinc-blende GaP", "note": "another state is close", "HSE06": 0.38, "DD-PBE0": 0.355, "r²SCAN": 0.357, "PBEsol": 0.31}, {"member": "Au_Ge(-1) in rutile GeO₂", "HSE06": 1.046, "DD-PBE0": 1.049, "r²SCAN": 1.001, "PBEsol": 0.906}, {"member": "Au_In(0) in zinc-blende InP", "note": "another state is close", "HSE06": 0.361, "DD-PBE0": 0.334, "r²SCAN": 0.336, "PBEsol": 0.286}, {"member": "Au_Mg(+1) in rock-salt MgO", "HSE06": 0.915, "DD-PBE0": 0.941, "r²SCAN": 0.889, "PBEsol": 0.85}, {"member": "Au_Sn(-1) in rutile SnO₂", "note": "another state is close", "HSE06": 1.018, "DD-PBE0": 1.02, "r²SCAN": 0.973, "PBEsol": 0.889}], "agreement": {"margin": 0.02, "all methods": {"on_each_member's_sign": {"agree": 9, "disagree": 0}, "on_each_pair's_order": {"agree": 30, "disagree": 0, "too_close_to_tell": 6}}, "DD-PBE0 against HSE06": {"on_each_member's_sign": {"agree": 9, "disagree": 0}, "on_each_pair's_order": {"agree": 34, "disagree": 0, "too_close_to_tell": 2}, "mean_difference": -0.00289, "mean_absolute_difference_as_percent_of_the_mean_size": 2.3, "mean_absolute_difference_in_changes_between_members_as_percent_of_their_mean_size": 7.1}, "r²SCAN against HSE06": {"on_each_member's_sign": {"agree": 9, "disagree": 0}, "on_each_pair's_order": {"agree": 33, "disagree": 0, "too_close_to_tell": 3}, "mean_difference": -0.0259, "mean_absolute_difference_as_percent_of_the_mean_size": 3.7, "mean_absolute_difference_in_changes_between_members_as_percent_of_their_mean_size": 4.6}, "PBEsol against HSE06": {"on_each_member's_sign": {"agree": 9, "disagree": 0}, "on_each_pair's_order": {"agree": 30, "disagree": 0, "too_close_to_tell": 6}, "mean_difference": -0.0759, "mean_absolute_difference_as_percent_of_the_mean_size": 10.9, "mean_absolute_difference_in_changes_between_members_as_percent_of_their_mean_size": 12.3}}}]}